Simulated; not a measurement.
{"formula": "CaHgP2O7", "space_group": "P-1", "property": "effective masses", "method": {"name": "r²SCAN without spin–orbit coupling or phonons, as the bare bands' conductivity masses, averaged over each edge's carriers at 300 K", "program": "The DFT code and BoltzTraP2 26.3.1", "known_error": "We have no test on bands as narrow as its holes', whose masses depend strongly on the functional, and whose real carriers often hop as small polarons, while in our tests the electrons' masses of 12 semiconductors were 8% off HSE06's."}, "notes": ["A carrier's mass is the harmonic mean over directions.", "The distance to the next band is the least at one k-point, among the states within 0.1 eV of the edge.", "Spin–orbit coupling on its heavy atoms can change the masses markedly.", "Coordinates of k are in the reciprocal axes of the conventional cell.", "The remaining notes are on the crystal's structure and ground state.", "The gap in r²SCAN is typically 20 to 30% too narrow, by our tests."], "structure": {"cell": {"a": 6.567, "b": 6.655, "c": 6.782, "alpha": 85.32, "beta": 88.08, "gamma": 66.48}, "sites": [["Ca", "2i", 0.206, 0.2547, 0.3874], ["Hg", "2i", 0.2382, 0.8871, 0.859], ["P", "2i", 0.2857, 0.7572, 0.3623], ["P", "2i", 0.302, 0.3688, 0.8721], ["O", "2i", 0.1245, 0.6018, 0.8684], ["O", "2i", 0.1501, 0.955, 0.2191], ["O", "2i", 0.1626, 0.6192, 0.4414], ["O", "2i", 0.244, 0.2199, 0.7474], ["O", "2i", 0.3811, 0.8483, 0.5187], ["O", "2i", 0.3807, 0.2636, 0.0788], ["O", "2i", 0.4868, 0.5989, 0.2348]], "relaxed_in": "r²SCAN", "starting_structure": "a guess, made by putting other elements into another crystal's structure, and relaxing or resizing it with learned potentials"}, "values": {"electron_mass_mₑ": 0.65, "electron_masses_by_direction_mₑ": {"at 8° from the normal to the ac plane": 0.54, "at 18° from c": 0.68, "at 20° from a": 0.79}, "electron_density_of_states_mass_mₑ": 0.64, "effective_density_of_conduction_states_at_300_K_per_cm3": 1.3e+19, "conduction_bottom_at": "Γ", "distance_to_the_next_conduction_band_eV": 1.43, "hole_mass_mₑ": 3.4, "hole_masses_by_direction_mₑ": {"at 10° from b": 1.5, "at 16° from the normal to the bc plane": 6.9, "at 13° from the normal to the ab plane": 12}, "hole_density_of_states_mass_mₑ": 4.9, "effective_density_of_valence_states_at_300_K_per_cm3": 2.7e+20, "valence_top_at": "zone-boundary point k = (0, 0.5, 0.5)", "distance_to_the_next_valence_band_eV": 0.01}, "ground_state": {"method": "r²SCAN", "program": "dft", "energy_above_hull_meV_per_atom": 0, "magnetic_order": "none"}, "run_times": {"this_property": ["r²SCAN single point with band energies, 5 runs (22 atoms, 48 k-points): from 10 s (bands at 106 k-points) to 20 s (bands at 320 k-points) on 16 vCPUs, summing to 73 s.", "BoltzTraP2, band interpolation and Boltzmann transport (22 atoms, 4 bands, 631 irreducible k-points): 8 s on 4 vCPUs (AMD EPYC).", "Together these used 20 vCPU-minutes."]}}